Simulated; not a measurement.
{"formula": "LaMn2GeC", "space_group": "Cmcm", "property": "Bader charges", "method": {"name": "r²SCAN, with Bader's analysis of the density", "program": "our DFT code", "known_error": "In our tests on over 100 crystals, our DFT code's and VASP's mean charges of an element differed by 0.01 e in the median, and by about 0.3 e at most, in perchlorates, where our DFT code's match a calculation with all the electrons."}, "notes": ["A Bader charge is not an oxidation state: in a salt it's usually smaller, and in an alloy it also counts how the atoms share the space.", "Our own script averages the atoms' charges, and gives any maximum of the density on a bond between two like atoms of a non-metal or metalloid to those atoms.", "Electrons between the atoms, as in an electride, count as an atom's unless the density has a maximum there.", "The remaining notes are on the crystal's structure and ground state.", "r²SCAN can give a metal moments that are too large, or that the real one lacks, and can choose the wrong order."], "values": {"mean_charges_e": {"La": 1.64, "Mn": 0.57, "Ge": -1.15, "C": -1.62}, "mean_basin_volumes_Å3": {"La": 20.1, "Mn": 13.4, "Ge": 22.1, "C": 15.2}}, "structure": {"cell": {"a": 3.897, "b": 11.485, "c": 7.539}, "sites": [["La", "4c", 0, 0.4561, 0.25], ["Mn", "8f", 0, 0.1639, 0.0542], ["Ge", "4c", 0, 0.7327, 0.25], ["C", "4a", 0, 0, 0]], "relaxed_in": "r²SCAN", "starting_structure": "a guess, made by putting other elements into a structure that a learned potential had relaxed, and scaling its cell"}, "ground_state": {"method": "r²SCAN", "program": "our DFT code", "energy_above_hull_meV_per_atom": 59, "magnetic_order": "antiferromagnetic"}, "run_times": {"this_property": ["Our DFT code, r²SCAN single point with Bader charges (10 atoms, 540 k-points, spin-polarised): 59 s on 16 vCPUs (AMD EPYC)."]}}